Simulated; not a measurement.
{"formula": "K3La(BO3)2", "space_group": "Pnnm", "property": "orbital make-up of the electronic states", "method": {"name": "r²SCAN, with Löwdin's projections of the states", "program": "our DFT code", "known_error": "In our tests on 61 crystals, our DFT code and VASP agreed within 0.05 eV on a centre and 1 point on a share nine times in ten, but another choice of orbitals often changes a share by 10 to 60% of itself, and typically moves a centre by 0.1 eV, or by 0.3 for an early metal's d and 0.7 for a metal's p."}, "notes": ["Our DFT code projects the states on free atoms' orbitals, made orthogonal by Löwdin's method, and our own script averages over energy, so counts and shares are approximate.", "A shell's centre is the mean energy of the middle 80% of its filled states, over all its element's atoms, and its marks are the means around their 10% and 90% points. Its count includes its share of the bonds, so a formally empty shell has one too.", "What a shell has below the lowest energy that is counted, as in the 2s bands of N, O and F, is left out, so its count can be short.", "Energies are from the valence-band top, and states are counted down to −12 eV, or −17 for K 3p. A shell may have gaps between its marks, so its centre is a mean and needn't be a level. Weight in a distant band can pull a mark far out, and the centre too.", "The shares of the highest filled and the lowest empty state are means over any states that are degenerate with them. Those within 0.3 eV can differ, since a flatter band nearby can outweigh that state.", "The d shell of La is wide enough to take in part of the neighbours' states, so its weight in the filled states can be too high.", "The f shell of La is empty in the free atom, so its count is mixed in from other states, and its weight in the filled states depends much on the projection.", "The remaining notes are on the crystal's structure and ground state.", "The gap in r²SCAN is typically 20 to 30% too narrow, by our tests."], "caution": "Some of these results are doubtful; see the notes after them.", "values": {"filled_shells": {"K 3p": {"electrons_per_atom": 6.0, "centre_eV": -12.61, "lower_mark_eV": -12.8, "upper_mark_eV": -12.5}, "La 5d": {"electrons_per_atom": 1.2, "centre_eV": -3.11, "lower_mark_eV": -5.7, "upper_mark_eV": -1.1}, "La 4f": {"electrons_per_atom": 0.2, "centre_eV": -2.1, "lower_mark_eV": -4.5, "upper_mark_eV": -0.6}, "B 2p": {"electrons_per_atom": 1.1, "centre_eV": -3.98, "lower_mark_eV": -4.7, "upper_mark_eV": -3.6}, "O 2p": {"electrons_per_atom": 4.9, "centre_eV": -2.38, "lower_mark_eV": -5.0, "upper_mark_eV": -0.7}}, "shares_within_0.3_eV_of_the_valence_band_top_percent": {"O 2p": 97, "La 4f": 1, "La 5d": 1, "the rest": 1}, "shares_within_0.3_eV_of_the_conduction_band_bottom_percent": {"La 5d": 7, "O 2p": 2, "the rest": 91}, "shares_of_the_highest_filled_state_percent": {"O 2p": 99, "the rest": 1}, "shares_of_the_lowest_empty_state_percent": {"La 5d": 6, "the rest": 93}}, "structure": {"cell": {"a": 6.964, "b": 9.705, "c": 5.676}, "sites": [["K", "2a", 0, 0, 0], ["K", "4g", 0.2381, 0.3317, 0], ["La", "2d", 0, 0.5, 0.5], ["B", "4g", 0.2423, 0.6648, 0], ["O", "4g", 0.296, 0.8021, 0], ["O", "8h", 0.2147, 0.5962, 0.2109]], "relaxed_in": "r²SCAN", "starting_structure": "a guess, made by putting other elements into another crystal's structure, and relaxing or resizing it with learned potentials"}, "ground_state": {"method": "r²SCAN", "program": "our DFT code", "energy_above_hull_meV_per_atom": 0, "magnetic_order": "none"}, "notes_on_the_results": {"notes": ["The highest energy at which K 3p holds most of the states is −12.41 eV, and the next band begins 6.35 eV above that.", "The rest of the states lies in shells that aren't named, such as most elements' outer s, or in no orbital, as between the atoms. At the conduction-band bottom it is so large that the named shells are a poor description. Most metals' empty p shells aren't projected on, so their neighbours' counts and shares take in part of that weight."]}, "run_times": {"this_property": ["Our DFT code, r²SCAN single point with density of states (24 atoms, 60 k-points, 480-point k-mesh for the density of states): 59 s on 16 vCPUs (Intel Xeon)."]}}